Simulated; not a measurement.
{"material": "amorphous Si₅₁Mg₂₂Y₁₆Sc₁₁ oxide", "family": "silicate, aluminate and oxynitride glasses", "design": {"Al": 0, "Mg": 22, "Sr": 0, "La": 0, "Y": 16, "Sc": 11, "Ta": 0, "Ti": 0, "nitrogen": 0}, "nominal_atomic_percent": {"Si": 19.28, "Mg": 8.32, "Y": 6.05, "Sc": 4.16, "O": 62.19}, "method": "One small cell of this glass, which a learned potential quenched from the melt. r²SCAN in the DFT code relaxed the atoms without spin, in a cell whose volume the potential had set, and HSE06 was run on the result. A gap lies between a cell's highest filled and lowest empty levels at Γ, so tail and defect states count. The formation energy is from the elements' crystals and O₂ and N₂ molecules, with no correction. The quench is many orders of magnitude faster than any real melt's, and the glass has no hydrogen or pores, so a deposited film may be denser or lighter. This composition may crystallise or unmix when it is really melted.", "check_against_measurements": "None of these values has been checked against measurements.", "atoms_in_the_cell": {"Mg": 7, "O": 51, "Sc": 3, "Si": 16, "Y": 5}, "shows_crystalline_order": false, "formation_energy_ev_per_atom": -3.151, "r2scan_gap_ev": 4.889, "hse06_gap_ev": 5.946, "relaxation": {"converged": true, "steps": 7, "energy_change_ev": -0.076, "largest_force_left_ev_per_angstrom": 0.055}, "structure_from_the_learned_potential": {"cubic_cell_side_angstrom": 10.23, "positions_angstrom": {"Mg": [[6.748, 7.795, 2.466], [1.657, 7.928, 9.474], [9.339, 3.007, 3.927], [0.343, 5.674, 1.847], [9.724, 8.727, 7.757], [1.232, 9.276, 5.337], [6.528, 6.488, 7.718]], "O": [[4.827, 3.427, 8.546], [2.059, 9.609, 3.476], [2.671, 7.589, 5.763], [4.707, 6.13, 6.744], [0.442, 3.174, 8.217], [1.393, 5.251, 5.587], [10.155, 4.117, 0.571], [9.688, 10.014, 4.791], [8.743, 6.351, 0.809], [5.993, 0.6, 1.072], [7.157, 4.551, 7.638], [6.423, 3.51, 5.246], [7.303, 0.03, 9.057], [1.759, 6.339, 7.973], [0.744, 1.68, 0.07], [6.96, 5.835, 3.063], [8.732, 7.558, 3.842], [2.96, 0.894, 9.116], [0.216, 7.681, 6.227], [4.947, 2.409, 2.78], [7.047, 2.123, 7.682], [7.921, 2.567, 2.699], [8.012, 7.463, 8.469], [9.346, 4.975, 3.309], [1.868, 4.903, 2.957], [7.968, 5.648, 5.552], [5.26, 8.281, 5.404], [1.474, 7.334, 2.058], [5.111, 8.91, 9.674], [7.414, 9.569, 3.275], [1.727, 9.187, 7.974], [9.208, 0.491, 7.399], [2.43, 3.784, 9.898], [9.915, 9.275, 2.303], [0.972, 2.805, 4.481], [2.913, 1.459, 1.511], [4.993, 0.532, 4.584], [4.225, 10.057, 7.07], [3.212, 6.955, 10.194], [6.802, 10.067, 6.45], [9.997, 8.263, 9.692], [5.5, 6.293, 9.388], [1.975, 0.89, 6.369], [4.164, 6.314, 4.072], [7.433, 8.518, 0.649], [8.923, 3.18, 5.87], [1.817, 9.498, 0.74], [3.342, 3.556, 4.698], [6.798, 3.319, 10.089], [4.995, 7.535, 1.669], [4.461, 4.745, 1.601]], "Sc": [[0.2, 2.04, 6.666], [6.503, 1.17, 2.984], [3.325, 6.262, 2.16]], "Si": [[2.741, 0.151, 7.648], [4.21, 7.047, 5.507], [1.271, 8.935, 2.214], [0.878, 3.263, 9.781], [6.424, 9.705, 0.029], [7.61, 0.626, 7.609], [8.57, 7.591, 10.001], [8.296, 6.016, 3.996], [2.082, 0.821, 0.29], [8.955, 9.205, 3.638], [1.428, 6.658, 6.429], [4.789, 7.429, 0.061], [7.624, 4.107, 6.086], [6.425, 3.341, 8.527], [5.304, 9.848, 5.867], [1.873, 4.2, 4.419]], "Y": [[4.467, 2.815, 0.637], [8.053, 4.294, 1.294], [3.141, 1.462, 3.773], [3.553, 5.246, 8.62], [5.2, 4.349, 3.734]]}}, "structure_relaxed_by_dft": {"cubic_cell_side_angstrom": 10.23, "positions_angstrom": {"Mg": [[6.783, 7.761, 2.441], [1.662, 7.911, 9.47], [9.336, 3.01, 3.928], [0.34, 5.697, 1.878], [9.686, 8.703, 7.75], [1.209, 9.275, 5.337], [6.519, 6.479, 7.73]], "O": [[4.831, 3.434, 8.539], [2.03, 9.628, 3.471], [2.665, 7.596, 5.756], [4.71, 6.14, 6.743], [0.491, 3.172, 8.222], [1.412, 5.256, 5.585], [10.154, 4.138, 0.564], [9.677, 9.995, 4.795], [8.708, 6.351, 0.813], [5.98, 0.584, 1.055], [7.193, 4.559, 7.676], [6.451, 3.543, 5.293], [7.281, 0.031, 9.035], [1.752, 6.344, 7.97], [0.733, 1.696, 0.093], [6.961, 5.825, 3.105], [8.771, 7.533, 3.817], [2.94, 0.923, 9.111], [0.209, 7.687, 6.22], [4.965, 2.401, 2.775], [7.042, 2.133, 7.653], [7.899, 2.562, 2.724], [7.999, 7.47, 8.461], [9.345, 4.952, 3.313], [1.868, 4.918, 2.952], [8.017, 5.661, 5.576], [5.244, 8.295, 5.417], [1.463, 7.35, 2.052], [5.121, 8.879, 9.658], [7.413, 9.548, 3.27], [1.754, 9.16, 7.975], [9.208, 0.498, 7.401], [2.43, 3.797, 9.925], [9.899, 9.288, 2.294], [0.969, 2.815, 4.461], [2.911, 1.481, 1.5], [5.003, 0.535, 4.57], [4.222, 10.094, 7.064], [3.218, 6.943, 10.193], [6.805, 10.075, 6.433], [9.999, 8.232, 9.679], [5.497, 6.262, 9.398], [1.937, 0.869, 6.37], [4.169, 6.306, 4.08], [7.434, 8.52, 0.632], [8.95, 3.189, 5.88], [1.815, 9.511, 0.732], [3.336, 3.555, 4.682], [6.794, 3.294, 10.091], [5.016, 7.515, 1.659], [4.455, 4.753, 1.631]], "Sc": [[0.205, 2.053, 6.682], [6.505, 1.151, 2.947], [3.331, 6.273, 2.183]], "Si": [[2.727, 0.153, 7.648], [4.2, 7.054, 5.508], [1.254, 8.952, 2.202], [0.884, 3.269, 9.799], [6.421, 9.69, 0.011], [7.61, 0.635, 7.596], [8.565, 7.577, 9.991], [8.313, 6.001, 4.009], [2.072, 0.832, 0.29], [8.954, 9.192, 3.637], [1.422, 6.664, 6.428], [4.793, 7.411, 0.06], [7.657, 4.126, 6.12], [6.428, 3.339, 8.527], [5.3, 9.86, 5.865], [1.873, 4.205, 4.408]], "Y": [[4.447, 2.845, 0.632], [8.044, 4.265, 1.292], [3.145, 1.466, 3.761], [3.549, 5.248, 8.599], [5.216, 4.329, 3.772]]}}, "run_times": ["a learned potential's quench at 7 K/ps in LAMMPS, 4 melts to a run, 4 runs (397 to 402 atoms): 4,968 to 5,038 s each on 4 vCPUs (AMD EPYC).", "a learned potential's quench of 6 small cells in LAMMPS (79 atoms): 217 s on 4 vCPUs (AMD EPYC).", "r²SCAN relaxation, 6 runs (77 to 82 atoms): 28 to 127 s each on 16 vCPUs (AMD EPYC, Intel Xeon).", "r²SCAN single point, 6 runs (77 to 82 atoms): 6 to 12 s each on 16 vCPUs (AMD EPYC).", "HSE06 single point, 6 runs (77 to 82 atoms): 13 to 25 s each on 16 vCPUs (AMD EPYC)."]}